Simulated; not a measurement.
{"material": "Pnnm CaCl₂(100) on P-3m1 Ag₂BaS₂(10-11)", "family": "junctions of semiconductors and insulators", "design": {"substrate": "Ag2BaS2", "film": "CaCl2", "fit": 1}, "method": "One abrupt interface between two stoichiometric slabs in vacuum, at 0 K, with the film strained to the substrate. Indices are on the axes of each space group's standard setting. Each crystal was relaxed beforehand in r²SCAN+rVV10 in VASP. The learned potential PET-MAD ranked its faces and endings, and with D3 chose the arrangement, and but for magnetic metals and some other magnets set the film's thinning and inner displacements and each slab's far face, which DFT holds as they are. r²SCAN+rVV10 in our DFT code (PAW, 480 eV, dipole correction) relaxed up to 6 Å on each side of the interface, and the same atoms of each slab alone, for up to three pairs of endings. The values are those of the pair with the highest work of separation less the cost of its two cuts, which is the potential's less what the bare slabs gain in DFT. Band edges are those of the unstrained bulk crystals in HSE06, plus any spin–orbit shift from r²SCAN in VASP, lined up by the atoms' potentials in each slab's middle, and followed to the interface along any field there.", "check_against_measurements": {"summary": "The valence offsets were compared with published measurements on 103 pairs, whatever face was measured, and the conduction offsets on 40, many of them derived from measured gaps. They were 0.91 and 0.93 eV off (root mean square). Half of the valence offsets were within 0.38 eV, but 19 missed by over 1 eV, and the worst by 3.9 eV. Sorted afterwards, those with a face that is said to be made neutral by a partly filled plane, or with a warning of a field, did no better than predicting no change, and those with a gap of over 6 eV were about 1.2 eV off. The work and the dipole are unchecked. About a fifth of the library was added after this comparison: most of its magnets, ordered alloys and semimetals, every crystal of over 24 atoms, and those with Pr, Nd or a noble gas.", "properties": {"valence offset": {"bar": "missed, with a mean error in a change of 0.92 eV, against a bar of 0.35 and 1.76 for predicting no change", "least_change_taken_as_resolved": "0.95 eV"}, "conduction offset": {"bar": "missed, with a mean error in a change of 0.70 eV, against a bar of 0.35 and 1.42 for predicting no change", "least_change_taken_as_resolved": "0.95 eV"}}}, "warnings": ["Nothing tests how far the two crystals would react in time, or whether this interface could be grown. Other faces, endings or oxygen contents can give very different values."], "caution": "Some of these results are doubtful; see the notes after them.", "substrate": {"formula": "Ag2BaS2", "space_group": "P-3m1", "lattice_lengths_A": [4.353, 4.353, 7.203], "face": "(10-11)", "cells_in_the_ending": 1, "outer_planes_before_relaxing": "Ag, BaS at 0.8 Å, S at 1.2 Å, Ag at 1.9 Å", "on_the_relaxed_bare_face": "each element's outermost atom lies at a depth of 0.0 Å for S, 0.2 Å for Ag and 0.3 Å for Ba", "hse06_gap_eV": 1.99, "r2scan_rvv10_gap_without_spin_orbit_coupling_eV": 1.36, "spin_orbit_coupling_included": true, "bare_ionisation_energy_eV": 4.83, "bare_electron_affinity_eV": 2.85}, "film": {"formula": "CaCl2", "space_group": "Pnnm", "lattice_lengths_A": [6.204, 6.471, 4.142], "face": "(100)", "cells_in_the_ending": 1, "outer_planes_before_relaxing": "Cl, Ca at 1.4 Å, Cl₂ at 3.0 Å (the cut goes through a plane of Cl₂, and leaves it partly filled, with Cl)", "on_the_relaxed_bare_face": "each element's outermost atom lies at a depth of 0.0 Å for Cl and 1.6 Å for Ca", "note": "The lattice lengths are the unstrained crystal's, and the bare levels the strained film's.", "hse06_gap_eV": 7.04, "r2scan_rvv10_gap_without_spin_orbit_coupling_eV": 6.0, "spin_orbit_coupling_included": false, "bare_ionisation_energy_eV": 9.42, "bare_electron_affinity_eV": 2.38}, "fit": "4 cells of CaCl₂(100) on 3 of Ag₂BaS₂(10-11), with [012] along [1-10-1], in 106.2 Å² and 177 atoms; the film is strained by +0.9% and −1.9% in the plane and +0.0% along its normal", "values": {"valence_offset_eV": -3.34, "conduction_offset_eV": 1.72, "work_of_separation_J_per_m2": 0.28, "shortest_distance_across_A": 2.85, "interface_dipole_eV": 1.25, "alignment": "straddling (type I), with the lower conduction edge in Ag₂BaS₂ and the higher valence edge in Ag₂BaS₂"}, "standard_errors": {}, "definitions": {"valence_offset_eV": "The film's valence edge less the substrate's.", "conduction_offset_eV": "The film's conduction edge less the substrate's.", "work_of_separation_J_per_m2": "The energy to part the interface into two relaxed slabs, with the film still strained.", "shortest_distance_across_A": "The shortest distance between an atom of the substrate and one of the film.", "interface_dipole_eV": "How far joining raises the film's levels against the substrate's, from where a common vacuum level puts them."}, "search": ["the learned potential PET-MAD, with D3's dispersion, relaxed 32 placings, and has a work of separation of 0.30 J/m² for this one", "Ag₂BaS₂ ends, before relaxing and in one cell of its face, in Ag, BaS at 0.8 Å, S at 1.2 Å, Ag at 1.9 Å", "CaCl₂ ends, before relaxing and in one cell of its face, in Cl, Ca at 1.4 Å, Cl₂ at 3.0 Å (the cut goes through a plane of Cl₂, and leaves it partly filled, with Cl)"], "other_endings": [], "bonding": "shortest distance across 2.85 Å (Cl–Ag, the film's atom first); contacts within 1.17 times their covalent radii and 0.7 Å of both atoms' shortest: Cl–Ag 0.9 per nm² at 2.85 Å, Ca–S 0.9 per nm² at 2.91 Å, Cl–Ba 2.8 per nm² at 3.02–3.62 Å", "structure": {"cell_A": [[-6.529, -8.13, 0.0], [6.529, -8.13, 0.0], [0.0, 0.0, 56.0]], "symbols": "Ag S Ba S Ag Ag S Ba S Ag Ag S Ba S Ag Ag S Ba S Ag Ag S Ba S Ag Ag S Ba S Ag Ag S Ba S Ag Ag S Ba S Ag Ag S Ba S Ag Ag S Ba S Ag Ag S Ba S Ag Ag S Ba S Ag Ag S Ba S Ag Ag S Ba S Ag Ag S Ba S Ag Ag S Ba S Ag Ag S Ba S Ag Ag S Ba S Ag Ag S Ba S Ag Ag S Ba S Ag Ag S Ba S Ag Cl Ca Cl Cl Ca Cl Cl Ca Cl Cl Ca Cl Cl Ca Cl Cl Ca Cl Cl Ca Cl Cl Ca Cl Cl Ca Cl Cl Ca Cl Cl Ca Cl Cl Ca Cl Cl Ca Cl Cl Ca Cl Cl Ca Cl Cl Ca Cl Cl Ca Cl Cl Ca Cl Cl Ca Cl Cl Ca Cl Cl Ca Cl Cl Ca Cl Cl Ca Cl Cl Ca Cl", "substrate_atoms": 105, "positions_from_the_learned_potential_A": [[-2.18, -5.76, 7.42], [-0.0, -4.48, 7.24], [4.35, -10.46, 7.5], [-0.0, -0.15, 7.87], [-0.0, -7.04, 8.75], [-0.0, -4.16, 9.84], [-2.18, -2.82, 10.62], [-0.0, -0.63, 10.95], [-0.0, -6.5, 11.25], [-2.18, -5.17, 11.92], [4.35, -10.56, 13.32], [0.0, -1.08, 14.03], [0.0, -6.99, 14.29], [-2.18, -4.78, 14.55], [0.0, -3.42, 15.26], [-0.0, -0.68, 16.66], [0.0, -7.46, 17.37], [-2.18, -5.24, 17.63], [-0.0, -3.03, 17.89], [4.35, -9.81, 18.6], [-0.0, -7.06, 20.0], [-2.18, -5.71, 20.71], [0.0, -3.5, 20.97], [4.35, -9.41, 21.23], [-2.18, -8.06, 21.94], [-2.18, -5.32, 23.34], [-0.0, -3.95, 24.0], [4.35, -9.87, 24.35], [-2.21, -7.69, 24.55], [0.01, -6.41, 25.16], [0.0, -3.47, 26.57], [4.31, -10.29, 27.43], [-2.13, -8.13, 27.63], [0.03, -5.94, 27.69], [-2.18, -4.66, 28.01], [2.18, -5.76, 7.42], [-2.18, -12.61, 7.24], [-4.35, -10.46, 7.5], [-2.18, -8.28, 7.87], [4.35, -7.04, 8.75], [-2.18, -12.29, 9.84], [2.18, -2.82, 10.62], [-2.18, -8.76, 10.95], [4.35, -6.5, 11.25], [2.18, -5.17, 11.92], [-4.35, -10.56, 13.32], [-2.18, -9.21, 14.03], [4.35, -6.99, 14.29], [2.18, -4.78, 14.55], [-2.18, -11.55, 15.26], [-2.18, -8.81, 16.66], [4.35, -7.46, 17.37], [2.18, -5.24, 17.63], [-2.18, -11.16, 17.89], [-4.35, -9.81, 18.6], [4.35, -7.06, 20.0], [2.18, -5.71, 20.71], [-2.18, -11.63, 20.97], [-4.35, -9.41, 21.23], [2.18, -8.06, 21.94], [2.18, -5.32, 23.34], [-2.17, -12.15, 24.03], [-4.37, -9.88, 24.33], [2.23, -7.67, 24.69], [4.33, -6.31, 25.5], [-2.13, -11.61, 26.52], [-4.29, -10.37, 27.41], [2.04, -8.23, 27.98], [4.32, -6.09, 28.37], [2.24, -4.74, 27.93], [-0.0, -13.89, 7.42], [2.18, -12.61, 7.24], [-0.0, -10.46, 7.5], [2.17, -8.28, 7.87], [-4.35, -7.04, 8.75], [2.18, -12.29, 9.84], [-0.0, -10.95, 10.62], [2.17, -8.76, 10.95], [-4.35, -6.5, 11.25], [0.0, -13.3, 11.92], [-0.0, -10.56, 13.32], [2.18, -9.21, 14.03], [-4.35, -6.99, 14.29], [-0.0, -12.9, 14.55], [2.18, -11.55, 15.26], [2.18, -8.81, 16.66], [-4.35, -7.46, 17.37], [0.0, -13.37, 17.63], [2.18, -11.16, 17.89], [0.0, -9.81, 18.6], [-4.35, -7.06, 20.0], [0.0, -13.84, 20.71], [2.18, -11.63, 20.97], [-0.0, -9.41, 21.23], [0.0, -16.19, 21.94], [-0.0, -13.44, 23.34], [2.19, -12.12, 24.0], [0.03, -9.86, 24.28], [-0.02, -15.76, 24.65], [-4.37, -6.32, 25.41], [2.16, -11.63, 26.53], [-0.01, -10.39, 27.27], [0.05, -0.08, 27.76], [-4.3, -6.0, 28.04], [0.01, -12.87, 28.05], [2.05, -6.02, 48.76], [1.6, -3.98, 47.15], [0.53, -6.01, 45.61], [-2.65, -12.11, 45.63], [4.82, -6.01, 44.06], [-0.65, -3.98, 42.59], [2.61, -6.02, 42.41], [1.54, -3.98, 40.96], [0.48, -6.01, 39.49], [-2.79, -12.1, 39.31], [4.81, -6.01, 37.85], [-0.65, -3.98, 36.39], [2.61, -6.02, 36.21], [1.55, -4.01, 34.78], [0.23, -6.03, 33.48], [3.29, -4.11, 32.58], [-1.6, -14.11, 31.23], [-0.49, -3.9, 30.46], [-4.48, -10.08, 48.76], [-4.92, -8.05, 47.15], [0.53, -1.95, 45.61], [-2.65, -8.05, 45.63], [-1.71, -10.08, 44.06], [5.87, -8.05, 42.59], [-3.92, -10.08, 42.41], [-4.99, -8.05, 40.96], [0.48, -1.94, 39.49], [-2.79, -8.04, 39.31], [-1.72, -10.07, 37.85], [5.87, -8.05, 36.39], [-3.92, -10.08, 36.21], [-5.04, -8.01, 34.76], [0.23, -1.99, 33.61], [-3.22, -8.0, 32.66], [-1.73, -10.15, 31.83], [6.46, -8.17, 30.78], [-4.48, -6.02, 48.76], [1.6, -12.11, 47.15], [0.53, -14.14, 45.61], [-2.65, -3.98, 45.63], [-1.71, -6.01, 44.06], [-0.65, -12.11, 42.59], [-3.92, -6.02, 42.41], [1.54, -12.11, 40.96], [0.48, -14.14, 39.49], [-2.79, -3.97, 39.31], [-1.72, -6.01, 37.85], [-0.65, -12.11, 36.39], [-3.92, -6.02, 36.21], [1.48, -12.15, 34.77], [0.11, -14.14, 33.51], [-3.2, -4.0, 32.73], [-1.66, -5.97, 31.59], [-0.19, -11.93, 30.68], [2.05, -10.08, 48.76], [1.6, -8.05, 47.15], [0.53, -10.08, 45.61], [3.88, -8.05, 45.63], [4.82, -10.08, 44.06], [-0.65, -8.05, 42.59], [2.61, -10.08, 42.41], [1.54, -8.05, 40.96], [0.48, -10.07, 39.49], [3.74, -8.04, 39.31], [4.81, -10.07, 37.85], [-0.65, -8.05, 36.39], [2.61, -10.08, 36.21], [1.58, -8.03, 34.76], [0.23, -10.03, 33.59], [3.21, -8.0, 32.36], [4.87, -10.09, 31.77], [-0.58, -8.17, 30.39]], "relaxed_positions_A": [[-2.18, -5.76, 7.42], [-0.0, -4.48, 7.24], [4.35, -10.46, 7.5], [-0.0, -0.15, 7.87], [-0.0, -7.04, 8.75], [-0.0, -4.16, 9.84], [-2.18, -2.82, 10.62], [-0.0, -0.63, 10.95], [-0.0, -6.5, 11.25], [-2.18, -5.17, 11.92], [4.35, -10.56, 13.32], [0.0, -1.08, 14.03], [0.0, -6.99, 14.29], [-2.18, -4.78, 14.55], [0.0, -3.42, 15.26], [0.0, -0.68, 16.66], [0.0, -7.46, 17.37], [-2.18, -5.24, 17.63], [0.0, -3.03, 17.89], [4.35, -9.81, 18.6], [0.0, -7.06, 20.0], [-2.18, -5.71, 20.71], [0.0, -3.5, 20.97], [4.35, -9.41, 21.23], [-2.18, -8.06, 21.94], [-2.18, -5.32, 23.34], [-0.01, -3.94, 24.02], [4.35, -9.85, 24.35], [-2.21, -7.67, 24.55], [-0.0, -6.37, 25.17], [0.01, -3.47, 26.58], [4.3, -10.3, 27.47], [-2.14, -8.14, 27.62], [0.01, -5.94, 27.7], [-2.19, -4.69, 27.92], [2.18, -5.76, 7.42], [-2.18, -12.61, 7.24], [-4.35, -10.46, 7.5], [-2.18, -8.28, 7.87], [4.35, -7.04, 8.75], [-2.18, -12.29, 9.84], [2.18, -2.82, 10.62], [-2.18, -8.76, 10.95], [4.35, -6.5, 11.25], [2.18, -5.17, 11.92], [-4.35, -10.56, 13.32], [-2.18, -9.21, 14.03], [4.35, -6.99, 14.29], [2.18, -4.78, 14.55], [-2.18, -11.55, 15.26], [-2.18, -8.81, 16.66], [4.35, -7.46, 17.37], [2.18, -5.24, 17.63], [-2.18, -11.16, 17.89], [-4.35, -9.81, 18.6], [4.35, -7.06, 20.0], [2.18, -5.71, 20.71], [-2.18, -11.63, 20.97], [-4.35, -9.41, 21.23], [2.18, -8.06, 21.94], [2.18, -5.32, 23.34], [-2.18, -12.14, 24.04], [-4.37, -9.86, 24.31], [2.22, -7.66, 24.68], [4.33, -6.27, 25.46], [-2.16, -11.59, 26.55], [-4.3, -10.37, 27.41], [2.05, -8.2, 27.9], [4.31, -6.08, 28.36], [2.24, -4.74, 27.92], [-0.0, -13.89, 7.42], [2.18, -12.61, 7.24], [-0.0, -10.46, 7.5], [2.17, -8.28, 7.87], [-4.35, -7.04, 8.75], [2.18, -12.29, 9.84], [-0.0, -10.95, 10.62], [2.17, -8.76, 10.95], [-4.35, -6.5, 11.25], [0.0, -13.3, 11.92], [0.0, -10.56, 13.32], [2.18, -9.21, 14.03], [-4.35, -6.99, 14.29], [0.0, -12.9, 14.55], [2.18, -11.55, 15.26], [2.18, -8.81, 16.66], [-4.35, -7.46, 17.37], [0.0, -13.37, 17.63], [2.18, -11.16, 17.89], [0.0, -9.81, 18.6], [-4.35, -7.06, 20.0], [0.0, -13.84, 20.71], [2.18, -11.63, 20.97], [0.0, -9.41, 21.23], [0.0, -16.19, 21.94], [0.0, -13.44, 23.34], [2.19, -12.11, 24.02], [0.02, -9.86, 24.28], [-0.02, -15.75, 24.64], [-4.36, -6.27, 25.43], [2.16, -11.6, 26.57], [-0.02, -10.39, 27.28], [0.04, -0.08, 27.74], [-4.32, -6.0, 28.04], [-0.03, -12.88, 27.99], [2.04, -6.01, 48.73], [1.6, -3.98, 47.11], [0.52, -6.01, 45.57], [-2.66, -12.11, 45.6], [4.81, -6.01, 44.02], [-0.66, -3.98, 42.56], [2.6, -6.01, 42.38], [1.53, -3.98, 40.92], [0.47, -6.0, 39.45], [-2.8, -12.1, 39.28], [4.8, -6.0, 37.82], [-0.66, -3.98, 36.35], [2.6, -6.01, 36.17], [1.52, -4.0, 34.72], [0.21, -6.04, 33.46], [3.29, -4.11, 32.59], [-1.62, -14.11, 31.2], [-0.37, -3.91, 30.49], [-4.49, -10.08, 48.73], [-4.93, -8.04, 47.11], [0.52, -1.95, 45.57], [-2.66, -8.04, 45.6], [-1.72, -10.08, 44.02], [5.87, -8.04, 42.56], [-3.92, -10.08, 42.38], [-5.0, -8.04, 40.92], [0.47, -1.94, 39.45], [-2.8, -8.03, 39.28], [-1.73, -10.07, 37.82], [5.87, -8.04, 36.35], [-3.92, -10.08, 36.17], [-5.04, -8.01, 34.71], [0.18, -1.97, 33.59], [-3.17, -7.99, 32.69], [-1.72, -10.15, 31.81], [6.46, -8.15, 30.75], [-4.49, -6.01, 48.73], [1.6, -12.11, 47.11], [0.52, -14.14, 45.57], [-2.66, -3.98, 45.6], [-1.72, -6.01, 44.02], [-0.66, -12.11, 42.56], [-3.92, -6.01, 42.38], [1.53, -12.11, 40.92], [0.47, -14.13, 39.45], [-2.8, -3.97, 39.28], [-1.73, -6.0, 37.82], [-0.66, -12.11, 36.35], [-3.92, -6.01, 36.17], [1.49, -12.15, 34.71], [0.11, -14.14, 33.49], [-3.18, -3.99, 32.69], [-1.65, -5.96, 31.53], [-0.18, -11.94, 30.67], [2.04, -10.08, 48.73], [1.6, -8.04, 47.11], [0.52, -10.08, 45.57], [3.87, -8.04, 45.6], [4.81, -10.08, 44.02], [-0.66, -8.04, 42.56], [2.6, -10.08, 42.38], [1.53, -8.04, 40.92], [0.47, -10.07, 39.45], [3.73, -8.03, 39.28], [4.8, -10.07, 37.82], [-0.66, -8.04, 36.35], [2.6, -10.08, 36.17], [1.58, -8.03, 34.7], [0.23, -10.03, 33.57], [3.24, -8.0, 32.36], [4.88, -10.09, 31.66], [-0.59, -8.18, 30.38]], "largest_force_eV_per_A": 0.063}, "notes_on_the_results": {"warnings": ["CaCl₂'s bare levels, and so the dipole, are those of its partly filled plane, and may be far from a real surface's. So may the line-up, where the crystals hardly bond."]}, "run_times": ["structure search with the learned potential PET-MAD and D3 (177 atoms): 155 s on 16 vCPUs (Intel Xeon).", "r²SCAN+rVV10 potentials and edges of a bulk crystal in our DFT code, 2 runs (5 to 6 atoms): 4 to 6 s each on 16 vCPUs (AMD EPYC).", "HSE06 band edges of a bulk crystal in our DFT code, 2 runs (5 to 6 atoms): 7 to 8 s each on 16 vCPUs (AMD EPYC).", "r²SCAN+rVV10 relaxation of a slab in our DFT code, 3 runs (72 to 177 atoms): 133 to 696 s each on 16 vCPUs (Intel Xeon).", "r²SCAN+rVV10 single point of a slab in our DFT code, 3 runs (72 to 177 atoms): 30 to 241 s each on 16 vCPUs (AMD EPYC, Intel Xeon)."]}